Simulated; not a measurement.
{"series": "Adsorption of F on H-ended (100) faces", "what_changes": "the semiconductor", "about": "These values are gathered from the members' own records, and the series may have further members that aren't given here. A pair of members is compared in the methods that have both. The methods disagree on it if two put it in opposite orders, each by more than any stated margin, and it's otherwise too close to tell if one is within that margin. Signs are counted likewise. A percentage is null where the mean size is within the margin. Agreement between methods doesn't show that they're right.", "quantities": [{"quantity": "adsorption energy, in eV", "methods_and_checks": ["Plane-wave PAW DFT, with one adsorbate in a periodic slab's cell. A learned potential proposed the poses, r²SCAN+rVV10 relaxed the best, and the other functionals took its lowest structure, which they relaxed again on metals and left as it was elsewhere, so another form may be lower in them. Each value is for the lowest structure found in which the adsorbate stays whole, counted from the clean slab and the free adsorbate, and is negative for binding. A member that reacted in every start, or in effect in its lowest structure, is missing. Reactions weren't searched for and no barrier was calculated, so a member with no remark on a lower product may be only metastable too. Members can also differ in their cell, as each one's coverage shows, and unlike surfaces in their slab's thickness and in how fully they're ended."], "members": [{"member": "Si(100)-(2×1), with one H on each dimer atom", "note": "0.8 per nm²; F bonded to the surface's Si at 1.62 Å, with 1 Si–Si bond of the slab opened; its class is unchecked against measurements", "r²SCAN+rVV10": -3.76, "rev-vdW-DF2": -3.86, "RPBE-D3": -3.59, "HSE06-D3": -3.57, "ωB97M-V": -3.64}, {"member": "Si₀.₅Ge₀.₅(100)-(2×1), with one H on each dimer atom", "note": "0.8 per nm²; F bonded to the surface's Si at 1.62 Å, with 1 Ge–Si bond of the slab opened; its class is unchecked against measurements", "r²SCAN+rVV10": -3.92, "rev-vdW-DF2": -4.08, "RPBE-D3": -3.82, "HSE06-D3": -3.73, "ωB97M-V": -3.88}, {"member": "Ge(100)-(2×1), with one H on each dimer atom", "note": "0.8 per nm²; F bonded to the surface's Ge at 1.78 Å, with 1 Ge–Ge bond of the slab opened; its class is unchecked against measurements", "r²SCAN+rVV10": -3.18, "rev-vdW-DF2": -3.35, "RPBE-D3": -3.12, "HSE06-D3": -2.98, "ωB97M-V": -3.12}, {"member": "GaAs(100)-(2×2), ending in As dimers with one H each", "note": "0.8 per nm²; F bonded to the surface's Ga at 1.85 Å; this state may have a partly filled band, so its energy may depend more than usual on the coverage; its class is unchecked against measurements; its own record has a doubt", "r²SCAN+rVV10": -3.12, "rev-vdW-DF2": -3.52, "RPBE-D3": -3.17, "HSE06-D3": -2.66}, {"member": "InP(100)-(2×2), ending in P dimers with one H each", "note": "0.7 per nm²; F bonded to the surface's In at 2.18 Å, with 2 In–P bonds of the slab opened, reaching below the outermost atoms; its class is unchecked against measurements", "r²SCAN+rVV10": -3.41, "rev-vdW-DF2": -3.54, "RPBE-D3": -3.26, "HSE06-D3": -3.02, "ωB97M-V": -3.24}], "agreement": {"margin": 0.05, "all methods": {"on_each_member's_sign": {"agree": 5, "disagree": 0}, "on_each_pair's_order": {"agree": 7, "disagree": 1, "too_close_to_tell": 2}}, "rev-vdW-DF2 against r²SCAN+rVV10": {"on_each_member's_sign": {"agree": 5, "disagree": 0}, "on_each_pair's_order": {"agree": 8, "disagree": 1, "too_close_to_tell": 1}, "mean_difference": -0.192, "mean_absolute_difference_as_percent_of_the_mean_size": 5.5, "mean_absolute_difference_in_changes_between_members_as_percent_of_their_mean_size": 29.4}, "RPBE-D3 against r²SCAN+rVV10": {"on_each_member's_sign": {"agree": 5, "disagree": 0}, "on_each_pair's_order": {"agree": 9, "disagree": 0, "too_close_to_tell": 1}, "mean_difference": 0.086, "mean_absolute_difference_as_percent_of_the_mean_size": 3.0, "mean_absolute_difference_in_changes_between_members_as_percent_of_their_mean_size": 24.3}, "HSE06-D3 against r²SCAN+rVV10": {"on_each_member's_sign": {"agree": 5, "disagree": 0}, "on_each_pair's_order": {"agree": 9, "disagree": 0, "too_close_to_tell": 1}, "mean_difference": 0.286, "mean_absolute_difference_as_percent_of_the_mean_size": 8.2, "mean_absolute_difference_in_changes_between_members_as_percent_of_their_mean_size": 33.9}, "ωB97M-V against r²SCAN+rVV10": {"on_each_member's_sign": {"agree": 4, "disagree": 0}, "on_each_pair's_order": {"agree": 6, "disagree": 0}, "mean_difference": 0.0975, "mean_absolute_difference_as_percent_of_the_mean_size": 2.7, "mean_absolute_difference_in_changes_between_members_as_percent_of_their_mean_size": 17.5}}}]}